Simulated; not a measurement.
{"series": "Pairs of Al on a site of La with a defect on a site of La in hexagonal La2O3, at the charge +1", "what_changes": "the partner", "about": "These values are gathered from the members' own records, and the series may have further members that aren't given here. A pair of members is compared in the methods that have both. The methods disagree on it if two put it in opposite orders, each by more than any stated margin, and it's otherwise too close to tell if one is within that margin. Signs are counted likewise. A percentage is null where the mean size is within the margin. Agreement between methods doesn't show that they're right.", "quantities": [{"quantity": "the relaxation volume with the Fermi level tied to the conduction band's edge, in Å³", "methods_and_checks": ["Plane-wave PAW DFT, from supercells' stresses, with each method on its own lattice. Against measurements, and as a share of their mean size, HSE06 missed the volumes of 12 dopants in Si, Ge, GaAs and diamond by 20% on average, the pressure shifts of 16 levels in Si, Ge, GaAs and InP by 19%, and the traceless dipoles of 6 defects in Si and diamond by 26%, with every clear sign right. Most of those levels' shifts are largely the band's own. No other host was checked, and so no oxide or nitride."], "members": [{"member": "Hf on a site of La", "HSE06": -7.8, "DD-r²SCAN": -10.2, "r²SCAN": -9.9}, {"member": "Zr on a site of La", "HSE06": -7.6, "DD-r²SCAN": -9.9, "r²SCAN": -9.5}], "agreement": {"margin": 0.7, "all methods": {"on_each_member's_sign": {"agree": 2, "disagree": 0}, "on_each_pair's_order": {"agree": 0, "disagree": 0, "too_close_to_tell": 1}}, "DD-r²SCAN against HSE06": {"on_each_member's_sign": {"agree": 2, "disagree": 0}, "on_each_pair's_order": {"agree": 0, "disagree": 0, "too_close_to_tell": 1}, "mean_difference": -2.35, "mean_absolute_difference_as_percent_of_the_mean_size": 30.5, "mean_absolute_difference_in_changes_between_members_as_percent_of_their_mean_size": null}, "r²SCAN against HSE06": {"on_each_member's_sign": {"agree": 2, "disagree": 0}, "on_each_pair's_order": {"agree": 0, "disagree": 0, "too_close_to_tell": 1}, "mean_difference": -2.0, "mean_absolute_difference_as_percent_of_the_mean_size": 26.0, "mean_absolute_difference_in_changes_between_members_as_percent_of_their_mean_size": null}}}]}